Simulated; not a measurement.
{"series": "Adsorption of SiH3(NMe2) on bixbyite In₂O₃(111)", "what_changes": "how the surface is ended", "about": "These values are gathered from the members' own records, and the series may have further members that aren't given here. A pair of members is compared in the methods that have both. The methods disagree on it if two put it in opposite orders, each by more than any stated margin, and it's otherwise too close to tell if one is within that margin. Signs are counted likewise. A percentage is null where the mean size is within the margin. Agreement between methods doesn't show that they're right.", "quantities": [{"quantity": "adsorption energy, in eV", "methods_and_checks": ["Plane-wave PAW DFT, with one adsorbate in a periodic slab's cell. A learned potential proposed the poses, r²SCAN+rVV10 relaxed the best, and the other functionals took its lowest structure, which they relaxed again on metals and left as it was elsewhere, so another form may be lower in them. Each value is for the lowest structure found in which the adsorbate stays whole, counted from the clean slab and the free adsorbate, and is negative for binding. A member that reacted in every start, or in effect in its lowest structure, is missing. Reactions weren't searched for and no barrier was calculated, so a member with no remark on a lower product may be only metastable too. Members can also differ in their cell, as each one's coverage shows, and unlike surfaces in their slab's thickness and in how fully they're ended."], "members": [{"member": "bare bixbyite In₂O₃(111)", "note": "0.6 per nm²; Si bonded to the surface's O at 1.72 Å, with 1 Si–H bond much stretched; the search also met a lower product of a reaction, at -3.16 eV in r²SCAN+rVV10; that product may have a partly filled band, so its energy may depend more than usual on the coverage; its class is unchecked against measurements; its own record has a doubt", "r²SCAN+rVV10": -1.58, "rev-vdW-DF2": -1.15, "RPBE-D3": -0.96, "HSE06-D3": -1.68, "ωB97M-V": -1.6}, {"member": "fluorinated bixbyite In₂O₃(111), with 3.4 bridging F per nm²", "note": "0.6 per nm²; N bonded to the surface's In at 2.44 Å, with 1 In–F bond of the slab opened; the search also met a lower product of a reaction, at -1.71 eV in r²SCAN+rVV10; that product may have a partly filled band, so its energy may depend more than usual on the coverage; its class is unchecked against measurements; its own record has a doubt", "r²SCAN+rVV10": -1.33, "rev-vdW-DF2": -1.04, "RPBE-D3": -0.88, "HSE06-D3": -1.35, "ωB97M-V": -1.35}, {"member": "fluorinated bixbyite In₂O₃(111), with 10.1 F per nm²", "note": "0.6 per nm²; N bonded to the surface's In at 2.34 Å; its class is unchecked against measurements", "r²SCAN+rVV10": -1.31, "rev-vdW-DF2": -1.12, "RPBE-D3": -0.98, "HSE06-D3": -1.25, "ωB97M-V": -1.3}, {"member": "hydroxylated bixbyite In₂O₃(111), with 3.4 bridging OH per nm²", "note": "0.6 per nm²; Si bonded to the surface's O at 1.79 Å, with 1 In–O bond of the slab opened; its class is unchecked against measurements; its own record has a doubt", "r²SCAN+rVV10": -1.52, "rev-vdW-DF2": -1.05, "RPBE-D3": -0.88, "HSE06-D3": -1.63, "ωB97M-V": -1.45}], "agreement": {"margin": 0.05, "all methods": {"on_each_member's_sign": {"agree": 4, "disagree": 0}, "on_each_pair's_order": {"agree": 1, "disagree": 2, "too_close_to_tell": 3}}, "rev-vdW-DF2 against r²SCAN+rVV10": {"on_each_member's_sign": {"agree": 4, "disagree": 0}, "on_each_pair's_order": {"agree": 2, "disagree": 1, "too_close_to_tell": 3}, "mean_difference": 0.345, "mean_absolute_difference_as_percent_of_the_mean_size": 24.0, "mean_absolute_difference_in_changes_between_members_as_percent_of_their_mean_size": 98.0}, "RPBE-D3 against r²SCAN+rVV10": {"on_each_member's_sign": {"agree": 4, "disagree": 0}, "on_each_pair's_order": {"agree": 2, "disagree": 1, "too_close_to_tell": 3}, "mean_difference": 0.51, "mean_absolute_difference_as_percent_of_the_mean_size": 35.5, "mean_absolute_difference_in_changes_between_members_as_percent_of_their_mean_size": 110.0}, "HSE06-D3 against r²SCAN+rVV10": {"on_each_member's_sign": {"agree": 4, "disagree": 0}, "on_each_pair's_order": {"agree": 4, "disagree": 0, "too_close_to_tell": 2}, "mean_difference": -0.0425, "mean_absolute_difference_as_percent_of_the_mean_size": 5.1, "mean_absolute_difference_in_changes_between_members_as_percent_of_their_mean_size": 59.0}, "ωB97M-V against r²SCAN+rVV10": {"on_each_member's_sign": {"agree": 4, "disagree": 0}, "on_each_pair's_order": {"agree": 5, "disagree": 0, "too_close_to_tell": 1}, "mean_difference": 0.01, "mean_absolute_difference_as_percent_of_the_mean_size": 2.1, "mean_absolute_difference_in_changes_between_members_as_percent_of_their_mean_size": 30.0}}}]}